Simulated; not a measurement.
{"formula": "Cs2KNbPo4", "space_group": "I-42m", "property": "band gap", "method": {"name": "HSE06, without phonons or spin–orbit coupling, but for the values that name the coupling", "program": "dft", "known_error": "We have no test against measurement on compounds of Po or At, and in our tests on 56 of Tl, Pb or Bi, HSE06 without spin–orbit coupling missed the measured gap by 0.5 eV on average, and was usually too wide."}, "notes": ["The change that spin–orbit coupling makes to the gap is from HSE06 made self-consistent with it.", "In our tests on 16 gaps under 4 eV, HSE06 with the coupling was 0.2 eV narrower than measured on average, and it can be 1 eV narrower in an ionic crystal.", "Coordinates of k are in the reciprocal axes of the conventional cell.", "The remaining notes are on the crystal's structure and ground state.", "Nearly all the compounds of Po from which the hull is built are copies of like elements' compounds, so a missing competing phase is likelier than usual.", "The ground state's two gaps alone don't show whether spin–orbit coupling has inverted the bands."], "values": {"band_gap_eV": 1.51, "gap_type": "direct", "valence_top_at": "zone-boundary point k = (1, 0, 0)", "conduction_bottom_at": "zone-boundary point k = (1, 0, 0)", "least_direct_gap_eV": 1.51, "band_gap_with_spin_orbit_eV": 1.04, "least_direct_gap_with_spin_orbit_eV": 1.04}, "structure": {"cell": {"a": 9.267, "c": 8.529}, "sites": [["Cs", "4c", 0, 0.5, 0], ["K", "2a", 0, 0, 0], ["Nb", "2b", 0, 0, 0.5], ["Po", "8i", 0.1693, 0.1693, 0.3163]], "relaxed_in": "r²SCAN+rVV10", "starting_structure": "a guess, made by putting other elements into another crystal's structure, with its cell estimated from like compounds, by learned potentials and a fit to DFT's volumes"}, "ground_state": {"method": "r²SCAN+rVV10", "program": "dft", "energy_above_hull_meV_per_atom": 31, "band_gap_eV": 1.13, "band_gap_with_spin_orbit_eV": 0.71, "magnetic_order": "none"}, "run_times": {"this_property": ["HSE06 single point with band energies, 3 runs (8 atoms): from 22 s (16 k-points, bands at 1 k-point) to 73 s (45 k-points, bands at 3 k-points) on 16 vCPUs (Intel Xeon), summing to 2.8 min.", "HSE06+SOC single point with band energies (8 atoms, 3×3×3 k-mesh, bands at 2 k-points): 5.1 min on 32 vCPUs (Intel Xeon).", "Together these used 3.4 vCPU-hours."]}}